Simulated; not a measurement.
{"material": "Fm-3m CaF₂(110) on Fm-3m Rb₂S(110)", "family": "junctions of semiconductors and insulators", "design": {"substrate": "Rb2S", "film": "CaF2", "fit": 1}, "method": "One abrupt interface between two stoichiometric slabs in vacuum, at 0 K, with the film strained to the substrate. Indices are on the axes of each space group's standard setting. Each crystal was relaxed beforehand in r²SCAN+rVV10 in VASP. The learned potential PET-MAD ranked its faces and endings, and with D3 chose the arrangement, and but for magnetic metals and some other magnets set the film's thinning and inner displacements and each slab's far face, which DFT holds as they are. r²SCAN+rVV10 in our DFT code (PAW, 480 eV, dipole correction) relaxed up to 6 Å on each side of the interface, and the same atoms of each slab alone, for up to three pairs of endings. The values are those of the pair with the highest work of separation less the cost of its two cuts, which is the potential's less what the bare slabs gain in DFT. Band edges are those of the unstrained bulk crystals in HSE06, plus any spin–orbit shift from r²SCAN in VASP, lined up by the atoms' potentials in each slab's middle, and followed to the interface along any field there.", "check_against_measurements": {"summary": "The valence offsets were compared with published measurements on 103 pairs, whatever face was measured, and the conduction offsets on 40, many of them derived from measured gaps. They were 0.91 and 0.93 eV off (root mean square). Half of the valence offsets were within 0.38 eV, but 19 missed by over 1 eV, and the worst by 3.9 eV. Sorted afterwards, those with a face that is said to be made neutral by a partly filled plane, or with a warning of a field, did no better than predicting no change, and those with a gap of over 6 eV were about 1.2 eV off. The work and the dipole are unchecked. About a fifth of the library was added after this comparison: most of its magnets, ordered alloys and semimetals, every crystal of over 24 atoms, and those with Pr, Nd or a noble gas.", "properties": {"valence offset": {"bar": "missed, with a mean error in a change of 0.92 eV, against a bar of 0.35 and 1.76 for predicting no change", "least_change_taken_as_resolved": "0.95 eV"}, "conduction offset": {"bar": "missed, with a mean error in a change of 0.70 eV, against a bar of 0.35 and 1.42 for predicting no change", "least_change_taken_as_resolved": "0.95 eV"}}}, "known_limit": "Our DFT code often warns that a k-mesh, which is shifted off Γ, lacks the crystal's symmetry. For 107 bulk crystals with that warning, the HSE06 gaps were within 0.1 eV of VASP's. Its effect on the slabs is untested.", "warnings": ["Nothing tests how far the two crystals would react in time, or whether this interface could be grown. Other faces, endings or oxygen contents can give very different values."], "substrate": {"formula": "Rb2S", "space_group": "Fm-3m", "lattice_lengths_A": [7.717, 7.717, 7.717], "face": "(110)", "cells_in_the_ending": 1, "outer_planes_before_relaxing": "Rb₂S, Rb₂S at 2.7 Å", "on_the_relaxed_bare_face": "each element's outermost atom lies at a depth of 0.0 Å for Rb and 0.2 Å for S", "hse06_gap_eV": 2.96, "r2scan_rvv10_gap_without_spin_orbit_coupling_eV": 2.27, "spin_orbit_coupling_included": true, "bare_ionisation_energy_eV": 4.08, "bare_electron_affinity_eV": 1.12}, "film": {"formula": "CaF2", "space_group": "Fm-3m", "lattice_lengths_A": [5.427, 5.427, 5.427], "face": "(110)", "cells_in_the_ending": 1, "outer_planes_before_relaxing": "CaF₂, CaF₂ at 1.9 Å", "on_the_relaxed_bare_face": "each element's outermost atom lies at a depth of 0.0 Å for F and 0.2 Å for Ca", "note": "The lattice lengths are the unstrained crystal's, and the bare levels the strained film's.", "hse06_gap_eV": 9.49, "r2scan_rvv10_gap_without_spin_orbit_coupling_eV": 7.94, "spin_orbit_coupling_included": false, "bare_ionisation_energy_eV": 8.78, "bare_electron_affinity_eV": -0.71}, "fit": "2 cells of CaF₂(110) on 1 of Rb₂S(110), with [001] along [1-10], in 42.1 Å² and 81 atoms; the film is strained by +0.5% and +0.5% in the plane and −0.5% along its normal", "values": {"valence_offset_eV": -4.68, "conduction_offset_eV": 1.85, "work_of_separation_J_per_m2": 0.79, "shortest_distance_across_A": 2.72, "interface_dipole_eV": 0.02, "alignment": "straddling (type I), with the lower conduction edge in Rb₂S and the higher valence edge in Rb₂S"}, "standard_errors": {}, "definitions": {"valence_offset_eV": "The film's valence edge less the substrate's.", "conduction_offset_eV": "The film's conduction edge less the substrate's.", "work_of_separation_J_per_m2": "The energy to part the interface into two relaxed slabs, with the film still strained.", "shortest_distance_across_A": "The shortest distance between an atom of the substrate and one of the film.", "interface_dipole_eV": "How far joining raises the film's levels against the substrate's, from where a common vacuum level puts them."}, "search": ["the learned potential PET-MAD, with D3's dispersion, relaxed 32 placings, and has a work of separation of 0.94 J/m² for this one", "Rb₂S ends, before relaxing and in one cell of its face, in Rb₂S, Rb₂S at 2.7 Å", "CaF₂ ends, before relaxing and in one cell of its face, in CaF₂, CaF₂ at 1.9 Å"], "other_endings": [], "bonding": "shortest distance across 2.72 Å (Ca–S, the film's atom first); contacts within 1.17 times their covalent radii and 0.7 Å of both atoms' shortest: Ca–S 2.4 per nm² at 2.72 Å, F–Rb 9.5 per nm² at 2.81 Å", "structure": {"cell_A": [[5.457, 0.0, 0.0], [0.0, 7.717, 0.0], [0.0, 0.0, 50.4]], "symbols": "Rb Rb S Rb Rb S Rb Rb S Rb Rb S Rb Rb S Rb Rb S Rb Rb S Ca F F Ca F F Ca F F Ca F F Ca F F Ca F F Ca F F Ca F F Ca F F Ca F F Ca F F Ca F F Ca F F Ca F F Ca F F Ca F F Ca F F Ca F F Ca F F Ca F F", "substrate_atoms": 21, "positions_from_the_learned_potential_A": [[2.72, 1.82, 7.12], [2.72, 5.89, 7.12], [5.45, 7.71, 7.35], [5.45, 5.76, 9.95], [5.45, 1.95, 9.94], [2.72, 3.86, 9.79], [2.73, 1.93, 12.63], [2.73, 5.79, 12.63], [0.0, 0.0, 12.63], [0.0, 5.79, 15.35], [0.0, 1.93, 15.35], [2.73, 3.86, 15.35], [2.73, 1.93, 18.08], [2.73, 5.79, 18.08], [0.0, 0.0, 18.08], [0.01, 5.73, 20.79], [0.01, 1.97, 20.78], [2.74, 3.85, 20.8], [2.75, 1.89, 23.66], [2.75, 5.82, 23.65], [0.02, 7.71, 23.28], [2.75, 1.9, 43.1], [4.03, 7.69, 43.28], [1.46, 7.69, 43.28], [0.02, 7.69, 41.44], [1.37, 1.9, 41.33], [4.12, 1.9, 41.33], [2.75, 1.9, 39.42], [4.11, 7.69, 39.46], [1.39, 7.69, 39.46], [0.02, 7.69, 37.54], [1.38, 1.9, 37.54], [4.12, 1.9, 37.54], [2.75, 1.9, 35.63], [4.11, 7.69, 35.63], [1.39, 7.69, 35.63], [0.02, 7.69, 33.72], [1.38, 1.9, 33.72], [4.12, 1.9, 33.72], [2.75, 1.9, 31.81], [4.11, 7.69, 31.81], [1.39, 7.69, 31.81], [0.02, 7.69, 29.91], [1.38, 1.88, 29.87], [4.11, 1.88, 29.87], [2.75, 1.88, 27.95], [4.11, 7.68, 27.91], [1.39, 7.68, 27.91], [0.02, 7.69, 26.05], [1.35, 2.0, 26.02], [4.14, 2.0, 26.02], [2.75, 5.76, 43.1], [4.03, 3.83, 43.28], [1.46, 3.83, 43.28], [0.02, 3.83, 41.44], [1.37, 5.76, 41.33], [4.12, 5.76, 41.33], [2.75, 5.76, 39.42], [4.11, 3.83, 39.46], [1.39, 3.83, 39.46], [0.02, 3.83, 37.54], [1.38, 5.76, 37.54], [4.12, 5.76, 37.54], [2.75, 5.76, 35.63], [4.11, 3.83, 35.63], [1.39, 3.83, 35.63], [0.02, 3.83, 33.72], [1.38, 5.76, 33.72], [4.12, 5.76, 33.72], [2.75, 5.76, 31.81], [4.11, 3.83, 31.81], [1.39, 3.83, 31.81], [0.02, 3.83, 29.97], [1.38, 5.78, 29.87], [4.11, 5.78, 29.87], [2.75, 5.77, 27.95], [4.08, 3.83, 28.07], [1.41, 3.83, 28.07], [0.02, 3.83, 26.35], [1.36, 5.66, 26.01], [4.14, 5.66, 26.01]], "relaxed_positions_A": [[2.72, 1.82, 7.12], [2.72, 5.89, 7.12], [5.45, 7.71, 7.35], [5.45, 5.76, 9.95], [5.45, 1.95, 9.94], [2.72, 3.86, 9.79], [2.73, 1.93, 12.63], [2.73, 5.79, 12.63], [0.0, 0.0, 12.63], [0.0, 5.79, 15.35], [0.0, 1.93, 15.35], [2.73, 3.86, 15.35], [2.73, 1.93, 18.08], [2.73, 5.79, 18.08], [0.0, 0.0, 18.08], [0.01, 5.75, 20.75], [0.01, 1.96, 20.76], [2.74, 3.85, 20.87], [2.74, 1.86, 23.62], [2.74, 5.84, 23.62], [0.02, 7.71, 23.32], [2.75, 1.9, 43.07], [4.03, 7.69, 43.25], [1.46, 7.69, 43.26], [0.02, 7.69, 41.41], [1.37, 1.9, 41.31], [4.12, 1.9, 41.31], [2.75, 1.9, 39.4], [4.11, 7.69, 39.44], [1.39, 7.69, 39.44], [0.02, 7.69, 37.52], [1.38, 1.9, 37.52], [4.12, 1.9, 37.52], [2.75, 1.9, 35.61], [4.1, 7.69, 35.61], [1.39, 7.69, 35.61], [0.02, 7.69, 33.7], [1.38, 1.9, 33.7], [4.12, 1.9, 33.7], [2.75, 1.9, 31.79], [4.1, 7.69, 31.79], [1.39, 7.69, 31.79], [0.02, 7.69, 29.87], [1.38, 1.89, 29.88], [4.11, 1.89, 29.88], [2.75, 1.89, 27.93], [4.1, 7.69, 27.93], [1.39, 7.69, 27.93], [0.02, 7.69, 26.04], [1.35, 1.99, 26.06], [4.14, 1.99, 26.06], [2.75, 5.76, 43.07], [4.03, 3.83, 43.25], [1.46, 3.83, 43.26], [0.02, 3.83, 41.41], [1.37, 5.76, 41.31], [4.12, 5.76, 41.31], [2.75, 5.76, 39.4], [4.11, 3.83, 39.44], [1.39, 3.83, 39.44], [0.02, 3.83, 37.52], [1.38, 5.76, 37.52], [4.12, 5.76, 37.52], [2.75, 5.76, 35.61], [4.1, 3.83, 35.61], [1.39, 3.83, 35.61], [0.02, 3.83, 33.7], [1.38, 5.76, 33.7], [4.12, 5.76, 33.7], [2.75, 5.76, 31.79], [4.1, 3.83, 31.79], [1.39, 3.83, 31.79], [0.02, 3.83, 29.93], [1.38, 5.78, 29.88], [4.11, 5.78, 29.88], [2.75, 5.78, 27.93], [4.09, 3.83, 28.06], [1.4, 3.83, 28.06], [0.02, 3.83, 26.31], [1.35, 5.67, 26.05], [4.14, 5.67, 26.05]], "largest_force_eV_per_A": 0.008}, "run_times": ["structure search with the learned potential PET-MAD and D3 (81 atoms): 212 s on 16 vCPUs (AMD EPYC).", "r²SCAN+rVV10 potentials and edges of a bulk crystal in our DFT code, 2 runs (3 atoms): 4 to 9 s each on 16 vCPUs (AMD EPYC, Intel Xeon).", "HSE06 band edges of a bulk crystal in our DFT code, 2 runs (3 atoms): 5 s each on 16 vCPUs (AMD EPYC, Intel Xeon).", "r²SCAN+rVV10 relaxation of a slab in our DFT code, 3 runs (21 to 81 atoms): 17 to 217 s each on 16 vCPUs (AMD EPYC, Intel Xeon).", "r²SCAN+rVV10 single point of a slab in our DFT code, 3 runs (21 to 81 atoms): 18 to 62 s each on 16 vCPUs (AMD EPYC, Intel Xeon)."]}